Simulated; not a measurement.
{"material": "Pbam PbZrO₃(001) on P4/nmm BaHfN₂(001)", "family": "junctions of semiconductors and insulators", "design": {"substrate": "BaHfN2", "film": "PbZrO3", "fit": 1}, "method": "One abrupt interface between two stoichiometric slabs in vacuum, at 0 K, with the film strained to the substrate. Indices are on the axes of each space group's standard setting. Each crystal was relaxed beforehand in r²SCAN+rVV10 in VASP. The learned potential PET-MAD ranked its faces and endings, and with D3 chose the arrangement, and but for magnetic metals and some other magnets set the film's thinning and inner displacements and each slab's far face, which DFT holds as they are. r²SCAN+rVV10 in our DFT code (PAW, 480 eV, dipole correction) relaxed up to 6 Å on each side of the interface, and the same atoms of each slab alone, for up to three pairs of endings. The values are those of the pair with the highest work of separation less the cost of its two cuts, which is the potential's less what the bare slabs gain in DFT. Band edges are those of the unstrained bulk crystals in HSE06, plus any spin–orbit shift from r²SCAN in VASP, lined up by the atoms' potentials in each slab's middle, and followed to the interface along any field there.", "check_against_measurements": {"summary": "The valence offsets were compared with published measurements on 103 pairs, whatever face was measured, and the conduction offsets on 40, many of them derived from measured gaps. They were 0.91 and 0.93 eV off (root mean square). Half of the valence offsets were within 0.38 eV, but 19 missed by over 1 eV, and the worst by 3.9 eV. Sorted afterwards, those with a face that is said to be made neutral by a partly filled plane, or with a warning of a field, did no better than predicting no change, and those with a gap of over 6 eV were about 1.2 eV off. The work and the dipole are unchecked. About a fifth of the library was added after this comparison: most of its magnets, ordered alloys and semimetals, every crystal of over 24 atoms, and those with Pr, Nd or a noble gas.", "properties": {"valence offset": {"bar": "missed, with a mean error in a change of 0.92 eV, against a bar of 0.35 and 1.76 for predicting no change", "least_change_taken_as_resolved": "0.95 eV"}, "conduction offset": {"bar": "missed, with a mean error in a change of 0.70 eV, against a bar of 0.35 and 1.42 for predicting no change", "least_change_taken_as_resolved": "0.95 eV"}}}, "warnings": ["Only those faces of PbZrO₃ that have small cells were tried, so it may have one of lower energy.", "Nothing tests how far the two crystals would react in time, or whether this interface could be grown. Other faces, endings or oxygen contents can give very different values."], "substrate": {"formula": "BaHfN2", "space_group": "P4/nmm", "lattice_lengths_A": [4.123, 4.123, 8.356], "face": "(001)", "cells_in_the_ending": 1, "outer_planes_before_relaxing": "BaN, Hf at 2.2 Å, N₂ at 2.9 Å", "on_the_relaxed_bare_face": "each element's outermost atom lies at a depth of 0.0 Å for Ba, 0.3 Å for N and 2.2 Å for Hf", "hse06_gap_eV": 2.14, "r2scan_rvv10_gap_without_spin_orbit_coupling_eV": 1.6, "spin_orbit_coupling_included": true, "bare_ionisation_energy_eV": 2.51, "bare_electron_affinity_eV": 0.37}, "film": {"formula": "PbZrO3", "space_group": "Pbam", "lattice_lengths_A": [5.88, 11.804, 8.193], "face": "(001)", "cells_in_the_ending": 1, "outer_planes_before_relaxing": "O₄, Zr₄O₄ at 0.5 Å, Pb₄O₄ at 2.4 Å", "on_the_relaxed_bare_face": "each element's outermost atom lies at a depth of 0.0 Å for O, 0.5 Å for Zr and 2.3 Å for Pb", "note": "The lattice lengths are the unstrained crystal's, and the bare levels the strained film's.", "hse06_gap_eV": 3.53, "r2scan_rvv10_gap_without_spin_orbit_coupling_eV": 3.12, "spin_orbit_coupling_included": true, "bare_ionisation_energy_eV": 5.9, "bare_electron_affinity_eV": 2.36}, "fit": "1 cell of PbZrO₃(001) on 4 of BaHfN₂(001), with [100] along [110], in 68.0 Å² and 216 atoms; the film is strained by −0.9% and −1.2% in the plane and +1.0% along its normal", "values": {"valence_offset_eV": -1.07, "conduction_offset_eV": 0.32, "work_of_separation_J_per_m2": 2.84, "shortest_distance_across_A": 2.21, "interface_dipole_eV": 2.31, "alignment": "straddling (type I), with the lower conduction edge in BaHfN₂ and the higher valence edge in BaHfN₂"}, "standard_errors": {"work_of_separation_J_per_m2": 0.01, "valence_offset_eV": 0.01, "conduction_offset_eV": 0.01, "interface_dipole_eV": 0.05, "shortest_distance_across_A": 0.01}, "definitions": {"valence_offset_eV": "The film's valence edge less the substrate's.", "conduction_offset_eV": "The film's conduction edge less the substrate's.", "work_of_separation_J_per_m2": "The energy to part the interface into two relaxed slabs, with the film still strained.", "shortest_distance_across_A": "The shortest distance between an atom of the substrate and one of the film.", "interface_dipole_eV": "How far joining raises the film's levels against the substrate's, from where a common vacuum level puts them.", "standard_errors": "Rough allowances for tied endings, a field in a slab, charge in r²SCAN's bands or a semimetal's gap on the k-mesh. They aren't statistical, and leave out the method's own error."}, "search": ["the learned potential PET-MAD, with D3's dispersion, relaxed 30 placings of 3 pairs of endings, and has a work of separation of 2.85 J/m² for this one", "BaHfN₂ ends, before relaxing and in one cell of its face, in BaN, Hf at 2.2 Å, N₂ at 2.9 Å", "PbZrO₃ ends, before relaxing and in one cell of its face, in O₄, Zr₄O₄ at 0.5 Å, Pb₄O₄ at 2.4 Å"], "other_endings": ["in the same DFT with PbZrO₃ ending in Zr₄O₄, O₄ at 0.5 Å, Pb₄O₄ at 2.3 Å, which ranks 0.03 J/m² behind: valence offset −1.10 eV, conduction offset +0.30 eV, dipole +2.21 eV and work of separation 2.82 J/m², with a bare ionisation energy of 5.82 eV for PbZrO₃ and Zr–N nearest across (its joined cell's furthest atom, of O, moved 0.30 Å)", "another pair of endings ties with the first, in this ranking or in the potential's alone, so its values could have come first"], "bonding": "shortest distance across 2.21 Å (Zr–N, the film's atom first); contacts within 1.17 times their covalent radii and 0.7 Å of both atoms' shortest: Zr–N 5.9 per nm² at 2.21 Å, O–Ba 23.5 per nm² at 2.69–3.04 Å", "structure": {"cell_A": [[4.123, 4.123, 0.0], [-8.246, 8.246, 0.0], [0.0, 0.0, 61.44]], "symbols": "Ba N Hf N N Hf N Ba Ba N Hf N N Hf N Ba Ba N Hf N N Hf N Ba Ba N Hf N N Hf N Ba Ba N Hf N N Hf N Ba Ba N Hf N N Hf N Ba Ba N Hf N N Hf N Ba Ba N Hf N N Hf N Ba Ba N Hf N N Hf N Ba Ba N Hf N N Hf N Ba Ba N Hf N N Hf N Ba Ba N Hf N N Hf N Ba Pb Pb Pb Pb O O O O O O O O Zr Zr Zr Zr O O O O Pb Pb Pb Pb O O O O O O O O Zr Zr Zr Zr O O O O Pb Pb Pb Pb O O O O O O O O Zr Zr Zr Zr O O O O Pb Pb Pb Pb O O O O O O O O Zr Zr Zr Zr O O O O Pb Pb Pb Pb O O O O O O O O Zr Zr Zr Zr O O O O Pb Pb Pb Pb O O O O O O O O Zr Zr Zr Zr O O O O", "substrate_atoms": 96, "positions_from_the_learned_potential_A": [[-4.12, 6.18, 6.87], [-2.07, 4.12, 7.22], [-2.06, 4.12, 9.18], [0.0, 8.24, 9.9], [-2.06, 6.18, 9.9], [-4.12, 6.18, 10.61], [-4.12, 6.18, 12.59], [-2.06, 4.12, 12.81], [-4.12, 6.18, 15.34], [-2.06, 4.12, 15.56], [-2.06, 4.12, 17.54], [-4.12, 4.12, 18.25], [-2.06, 6.18, 18.25], [-4.12, 6.18, 18.97], [-4.12, 6.18, 20.95], [-2.06, 4.12, 21.16], [-4.12, 6.18, 23.69], [-2.06, 4.12, 23.91], [-2.06, 4.12, 25.89], [-0.0, 8.25, 26.58], [-2.06, 6.18, 26.58], [-4.11, 6.18, 27.32], [-4.08, 6.13, 29.28], [-2.06, 4.12, 29.55], [-4.12, 10.3, 6.87], [-2.07, 8.24, 7.22], [-2.06, 8.24, 9.18], [-4.12, 8.24, 9.9], [-2.06, 10.3, 9.9], [-4.12, 10.31, 10.61], [-4.12, 10.31, 12.59], [-2.06, 8.25, 12.81], [-4.12, 10.31, 15.34], [-2.06, 8.25, 15.56], [-2.06, 8.25, 17.54], [-4.12, 8.25, 18.25], [-6.18, 6.18, 18.25], [-4.12, 10.31, 18.97], [-4.12, 10.31, 20.95], [-2.06, 8.25, 21.16], [-4.12, 10.31, 23.69], [-2.06, 8.25, 23.91], [-2.06, 8.25, 25.89], [-4.12, 8.25, 26.62], [-6.18, 6.19, 26.62], [-4.13, 10.32, 27.32], [-4.16, 10.37, 29.28], [-2.07, 8.25, 29.55], [0.0, 2.06, 6.87], [-6.19, 8.24, 7.22], [-6.18, 8.24, 9.18], [-4.12, 12.37, 9.9], [-6.18, 10.3, 9.9], [0.0, 2.06, 10.61], [0.0, 2.06, 12.59], [-6.18, 8.25, 12.81], [0.0, 2.06, 15.34], [-6.18, 8.25, 15.56], [-6.18, 8.25, 17.54], [0.0, 0.0, 18.25], [2.06, 2.06, 18.25], [0.0, 2.06, 18.97], [0.0, 2.06, 20.95], [-6.18, 8.25, 21.16], [0.0, 2.06, 23.69], [-6.18, 8.25, 23.91], [-6.18, 8.25, 25.89], [0.0, 0.01, 26.58], [2.07, 2.07, 26.58], [0.01, 2.06, 27.32], [0.06, 2.02, 29.28], [-6.17, 8.25, 29.55], [0.0, 6.18, 6.87], [2.05, 4.12, 7.22], [2.06, 4.12, 9.18], [0.0, 4.12, 9.9], [2.06, 6.18, 9.9], [0.0, 6.18, 10.61], [-0.0, 6.18, 12.59], [2.06, 4.12, 12.81], [-0.0, 6.18, 15.34], [2.06, 4.12, 15.56], [2.06, 4.12, 17.54], [0.0, 4.12, 18.25], [2.06, 6.18, 18.25], [-0.0, 6.18, 18.97], [-0.0, 6.18, 20.95], [2.06, 4.12, 21.16], [-0.0, 6.18, 23.69], [2.06, 4.12, 23.91], [2.06, 4.13, 25.89], [0.0, 4.13, 26.62], [-2.06, 2.06, 26.63], [-0.01, 6.2, 27.32], [-0.06, 6.23, 29.28], [2.06, 4.14, 29.55], [-2.13, 7.81, 54.23], [-5.8, 8.78, 54.57], [-2.5, 4.06, 54.22], [2.59, 4.51, 54.57], [-4.8, 10.73, 54.08], [-3.63, 6.02, 54.25], [0.42, 1.39, 54.08], [-0.18, 6.67, 54.25], [-4.58, 8.27, 52.66], [2.08, 5.72, 52.65], [-0.36, 4.08, 52.41], [-2.11, 9.96, 52.41], [0.04, 2.07, 52.14], [0.02, 6.08, 52.27], [-4.23, 6.21, 52.27], [-4.12, 10.35, 52.13], [2.0, 2.1, 51.62], [-2.02, 6.74, 52.14], [-3.57, 4.17, 52.14], [-4.08, 12.31, 51.62], [-2.15, 8.07, 50.13], [-6.07, 8.43, 50.13], [-2.24, 4.04, 50.13], [2.23, 4.24, 50.13], [-4.0, 9.78, 50.11], [-4.09, 6.56, 50.19], [-0.53, 2.19, 50.11], [0.37, 6.22, 50.2], [-2.03, 6.42, 48.34], [-6.21, 10.08, 48.34], [3.89, 4.1, 48.33], [-3.89, 4.16, 48.33], [-0.02, 6.17, 48.07], [0.03, 2.09, 48.07], [-4.09, 10.34, 48.07], [-4.15, 6.17, 48.07], [0.0, 4.13, 47.9], [-6.18, 6.19, 47.89], [-4.12, 8.25, 47.67], [-2.06, 2.07, 47.68], [-2.26, 8.08, 46.0], [-5.98, 8.42, 46.01], [-2.2, 3.92, 46.01], [2.22, 4.33, 46.01], [-4.49, 10.48, 46.01], [-3.75, 6.03, 46.01], [0.17, 1.73, 46.01], [-0.16, 6.53, 46.01], [-4.12, 8.25, 44.34], [-2.06, 2.07, 44.34], [0.0, 4.13, 44.11], [-6.18, 6.19, 44.13], [0.03, 2.09, 43.94], [-0.02, 6.17, 43.94], [-4.15, 6.17, 43.94], [-4.09, 10.34, 43.94], [-6.21, 10.08, 43.67], [-2.03, 6.43, 43.67], [-3.88, 4.16, 43.68], [3.89, 4.1, 43.68], [-2.18, 8.06, 41.87], [-6.05, 8.45, 41.87], [-2.23, 3.99, 41.87], [2.24, 4.26, 41.87], [-4.07, 9.86, 41.87], [-4.17, 6.65, 41.87], [-0.45, 2.11, 41.87], [0.46, 6.15, 41.87], [-2.03, 6.42, 40.07], [-6.21, 10.08, 40.06], [3.89, 4.1, 40.06], [-3.89, 4.16, 40.06], [-0.02, 6.17, 39.8], [0.03, 2.09, 39.8], [-4.09, 10.34, 39.8], [-4.15, 6.17, 39.8], [0.0, 4.13, 39.63], [-6.18, 6.19, 39.61], [-4.12, 8.25, 39.4], [-2.06, 2.07, 39.4], [-2.26, 8.08, 37.73], [-5.98, 8.42, 37.73], [-2.2, 3.92, 37.73], [2.22, 4.33, 37.73], [-4.49, 10.48, 37.73], [-3.75, 6.03, 37.73], [0.17, 1.73, 37.73], [-0.16, 6.53, 37.73], [-4.12, 8.25, 36.07], [-2.06, 2.07, 36.06], [0.0, 4.13, 35.78], [-6.18, 6.19, 35.79], [0.04, 2.09, 35.67], [-0.03, 6.17, 35.67], [-4.14, 6.16, 35.68], [-4.1, 10.35, 35.67], [-6.22, 10.04, 35.42], [-2.02, 6.46, 35.42], [-3.85, 4.16, 35.42], [3.85, 4.1, 35.42], [-2.24, 8.08, 33.59], [-6.0, 8.41, 33.6], [-2.22, 3.94, 33.6], [2.23, 4.31, 33.6], [-4.1, 9.88, 33.61], [-4.15, 6.63, 33.61], [-0.44, 2.09, 33.61], [0.44, 6.17, 33.61], [-2.03, 6.35, 31.64], [-6.21, 10.16, 31.63], [3.97, 4.1, 31.64], [-3.96, 4.15, 31.64], [0.01, 6.17, 31.49], [-0.01, 2.08, 31.49], [-4.11, 10.3, 31.49], [-4.14, 6.2, 31.49], [0.0, 4.13, 31.44], [-6.18, 6.19, 31.44], [-4.12, 8.25, 31.31], [-2.06, 2.07, 31.3]], "relaxed_positions_A": [[-4.12, 6.18, 6.87], [-2.07, 4.12, 7.22], [-2.06, 4.12, 9.18], [0.0, 8.24, 9.9], [-2.06, 6.18, 9.9], [-4.12, 6.18, 10.61], [-4.12, 6.18, 12.59], [-2.06, 4.12, 12.81], [-4.12, 6.18, 15.34], [-2.06, 4.12, 15.56], [-2.06, 4.12, 17.54], [-4.12, 4.12, 18.25], [-2.06, 6.18, 18.25], [-4.12, 6.18, 18.97], [-4.12, 6.18, 20.95], [-2.06, 4.12, 21.16], [-4.12, 6.18, 23.69], [-2.06, 4.12, 23.91], [-2.06, 4.12, 25.89], [-0.0, 8.24, 26.58], [-2.06, 6.18, 26.58], [-4.12, 6.18, 27.32], [-4.08, 6.13, 29.29], [-2.06, 4.12, 29.58], [-4.12, 10.3, 6.87], [-2.07, 8.24, 7.22], [-2.06, 8.24, 9.18], [-4.12, 8.24, 9.9], [-2.06, 10.3, 9.9], [-4.12, 10.31, 10.61], [-4.12, 10.31, 12.59], [-2.06, 8.25, 12.81], [-4.12, 10.31, 15.34], [-2.06, 8.25, 15.56], [-2.06, 8.25, 17.54], [-4.12, 8.25, 18.25], [-6.18, 6.18, 18.25], [-4.12, 10.31, 18.97], [-4.12, 10.31, 20.95], [-2.06, 8.25, 21.16], [-4.12, 10.31, 23.69], [-2.06, 8.25, 23.91], [-2.06, 8.25, 25.89], [-4.12, 8.25, 26.61], [-6.18, 6.19, 26.61], [-4.13, 10.32, 27.32], [-4.16, 10.36, 29.29], [-2.07, 8.25, 29.58], [0.0, 2.06, 6.87], [-6.19, 8.24, 7.22], [-6.18, 8.24, 9.18], [-4.12, 12.37, 9.9], [-6.18, 10.3, 9.9], [0.0, 2.06, 10.61], [0.0, 2.06, 12.59], [-6.18, 8.25, 12.81], [0.0, 2.06, 15.34], [-6.18, 8.25, 15.56], [-6.18, 8.25, 17.54], [0.0, 0.0, 18.25], [2.06, 2.06, 18.25], [0.0, 2.06, 18.97], [0.0, 2.06, 20.95], [-6.18, 8.25, 21.16], [0.0, 2.06, 23.69], [-6.18, 8.25, 23.91], [-6.18, 8.25, 25.89], [0.0, 0.0, 26.58], [2.07, 2.06, 26.58], [0.01, 2.06, 27.32], [0.06, 2.02, 29.29], [-6.17, 8.25, 29.58], [0.0, 6.18, 6.87], [2.05, 4.12, 7.22], [2.06, 4.12, 9.18], [0.0, 4.12, 9.9], [2.06, 6.18, 9.9], [0.0, 6.18, 10.61], [0.0, 6.18, 12.59], [2.06, 4.12, 12.81], [0.0, 6.18, 15.34], [2.06, 4.12, 15.56], [2.06, 4.12, 17.54], [0.0, 4.12, 18.25], [2.06, 6.18, 18.25], [0.0, 6.18, 18.97], [0.0, 6.18, 20.95], [2.06, 4.12, 21.16], [0.0, 6.18, 23.69], [2.06, 4.12, 23.91], [2.06, 4.13, 25.89], [0.0, 4.12, 26.61], [-2.06, 2.06, 26.61], [-0.01, 6.19, 27.32], [-0.05, 6.23, 29.29], [2.06, 4.14, 29.58], [-2.13, 7.81, 54.25], [-5.81, 8.77, 54.59], [-2.5, 4.06, 54.24], [2.59, 4.51, 54.59], [-4.8, 10.73, 54.1], [-3.64, 6.01, 54.26], [0.42, 1.39, 54.1], [-0.18, 6.67, 54.27], [-4.58, 8.27, 52.67], [2.08, 5.72, 52.67], [-0.36, 4.08, 52.42], [-2.11, 9.95, 52.43], [0.04, 2.07, 52.15], [0.01, 6.07, 52.29], [-4.24, 6.2, 52.29], [-4.12, 10.35, 52.15], [2.0, 2.1, 51.63], [-2.02, 6.73, 52.15], [-3.58, 4.17, 52.16], [-4.08, 12.31, 51.63], [-2.15, 8.07, 50.14], [-6.07, 8.43, 50.15], [-2.24, 4.04, 50.14], [2.23, 4.24, 50.15], [-4.0, 9.78, 50.13], [-4.09, 6.55, 50.21], [-0.54, 2.18, 50.13], [0.36, 6.22, 50.21], [-2.03, 6.42, 48.36], [-6.21, 10.08, 48.35], [3.89, 4.1, 48.35], [-3.89, 4.16, 48.35], [-0.02, 6.16, 48.09], [0.03, 2.09, 48.09], [-4.09, 10.34, 48.09], [-4.15, 6.17, 48.09], [0.0, 4.13, 47.92], [-6.18, 6.19, 47.9], [-4.12, 8.25, 47.69], [-2.06, 2.07, 47.69], [-2.26, 8.08, 46.02], [-5.98, 8.42, 46.02], [-2.21, 3.92, 46.02], [2.22, 4.33, 46.02], [-4.49, 10.47, 46.02], [-3.75, 6.03, 46.02], [0.17, 1.73, 46.02], [-0.17, 6.53, 46.02], [-4.13, 8.25, 44.36], [-2.06, 2.07, 44.35], [0.0, 4.13, 44.13], [-6.18, 6.18, 44.14], [0.03, 2.09, 43.96], [-0.02, 6.16, 43.96], [-4.15, 6.17, 43.96], [-4.09, 10.34, 43.96], [-6.21, 10.08, 43.69], [-2.03, 6.43, 43.69], [-3.89, 4.16, 43.69], [3.89, 4.1, 43.7], [-2.18, 8.05, 41.88], [-6.06, 8.44, 41.89], [-2.23, 3.99, 41.88], [2.24, 4.25, 41.89], [-4.07, 9.86, 41.89], [-4.18, 6.65, 41.89], [-0.46, 2.11, 41.89], [0.46, 6.14, 41.89], [-2.03, 6.42, 40.08], [-6.21, 10.08, 40.08], [3.89, 4.1, 40.07], [-3.89, 4.16, 40.08], [-0.02, 6.16, 39.81], [0.03, 2.09, 39.81], [-4.09, 10.34, 39.81], [-4.15, 6.17, 39.81], [0.0, 4.13, 39.65], [-6.18, 6.19, 39.63], [-4.12, 8.25, 39.42], [-2.06, 2.07, 39.42], [-2.26, 8.08, 37.75], [-5.98, 8.42, 37.75], [-2.21, 3.92, 37.75], [2.22, 4.33, 37.75], [-4.49, 10.47, 37.75], [-3.75, 6.03, 37.75], [0.17, 1.73, 37.75], [-0.17, 6.53, 37.75], [-4.13, 8.25, 36.08], [-2.06, 2.07, 36.08], [0.0, 4.13, 35.79], [-6.18, 6.19, 35.79], [0.03, 2.08, 35.69], [-0.03, 6.17, 35.69], [-4.14, 6.16, 35.69], [-4.1, 10.34, 35.69], [-6.22, 10.02, 35.44], [-2.02, 6.48, 35.44], [-3.83, 4.16, 35.44], [3.83, 4.09, 35.45], [-2.25, 8.1, 33.61], [-5.99, 8.4, 33.61], [-2.21, 3.94, 33.61], [2.21, 4.31, 33.61], [-4.1, 9.86, 33.63], [-4.14, 6.64, 33.63], [-0.45, 2.09, 33.62], [0.45, 6.17, 33.62], [-2.04, 6.35, 31.64], [-6.21, 10.15, 31.63], [3.96, 4.1, 31.64], [-3.96, 4.15, 31.64], [0.01, 6.17, 31.5], [-0.01, 2.08, 31.5], [-4.11, 10.3, 31.5], [-4.13, 6.19, 31.5], [0.0, 4.13, 31.46], [-6.18, 6.19, 31.46], [-4.12, 8.25, 31.33], [-2.06, 2.06, 31.32]], "largest_force_eV_per_A": 0.062}, "run_times": ["structure search with the learned potential PET-MAD and D3 (216 atoms): 570 s on 16 vCPUs (AMD EPYC).", "r²SCAN+rVV10 potentials and edges of a bulk crystal in our DFT code, 2 runs (8 to 40 atoms): 6 to 16 s each on 16 vCPUs (AMD EPYC, Intel Xeon).", "HSE06 band edges of a bulk crystal in our DFT code (8 atoms): 8 s on 16 vCPUs (Intel Xeon).", "HSE06 band edges of a bulk crystal in our DFT code (40 atoms): 50 s on 60 vCPUs (AMD EPYC).", "r²SCAN+rVV10 relaxation of a slab in our DFT code, 5 runs (96 to 216 atoms): 164 to 2,397 s each on 16 vCPUs (Intel Xeon).", "r²SCAN+rVV10 single point of a slab in our DFT code, 5 runs (96 to 216 atoms): 61 to 422 s each on 16 vCPUs (Intel Xeon)."]}